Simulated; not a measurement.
{"material": "amorphous Si₇₀Al₂₃Ti₇ oxide", "family": "silicate, aluminate and oxynitride glasses", "design": {"Al": 23, "Mg": 0, "Sr": 0, "La": 0, "Y": 0, "Sc": 0, "Ta": 0, "Ti": 7, "nitrogen": 0}, "nominal_atomic_percent": {"Si": 24.26, "Al": 7.97, "Ti": 2.43, "O": 65.34}, "method": "One small cell of this glass, which a learned potential quenched from the melt. r²SCAN in the DFT code relaxed the atoms without spin, in a cell whose volume the potential had set, and HSE06 was run on the result. A gap lies between a cell's highest filled and lowest empty levels at Γ, so tail and defect states count. The formation energy is from the elements' crystals and O₂ and N₂ molecules, with no correction. The quench is many orders of magnitude faster than any real melt's, and the glass has no hydrogen or pores, so a deposited film may be denser or lighter. This composition may crystallise or unmix when it is really melted.", "check_against_measurements": "None of these values has been checked against measurements.", "atoms_in_the_cell": {"Al": 6, "O": 51, "Si": 19, "Ti": 2}, "shows_crystalline_order": false, "formation_energy_ev_per_atom": -2.952, "r2scan_gap_ev": 3.525, "hse06_gap_ev": 4.941, "relaxation": {"converged": true, "steps": 7, "energy_change_ev": -0.124, "largest_force_left_ev_per_angstrom": 0.044}, "structure_from_the_learned_potential": {"cubic_cell_side_angstrom": 10.489, "positions_angstrom": {"Al": [[3.983, 4.444, 5.899], [1.702, 4.28, 7.292], [10.316, 8.903, 1.857], [9.751, 3.87, 9.32], [2.185, 5.325, 9.963], [10.01, 8.909, 9.071]], "O": [[0.831, 3.91, 5.879], [0.189, 7.344, 2.476], [6.146, 3.115, 10.338], [9.386, 1.142, 6.065], [6.614, 7.894, 6.163], [1.056, 4.311, 8.933], [3.972, 2.821, 1.34], [5.656, 4.794, 5.894], [7.66, 8.406, 3.847], [8.943, 2.93, 0.048], [9.467, 5.023, 2.151], [1.306, 5.514, 0.925], [7.463, 1.264, 7.785], [0.914, 10.336, 5.226], [5.038, 1.403, 6.864], [9.066, 9.052, 5.918], [6.313, 9.036, 0.448], [4.025, 1.98, 9.277], [7.42, 0.967, 0.821], [3.426, 8.663, 0.753], [3.125, 3.777, 4.553], [2.601, 9.607, 9.045], [7.413, 3.371, 2.119], [3.767, 4.552, 9.932], [4.824, 0.191, 1.72], [2.3, 6.779, 8.98], [2.197, 0.509, 0.743], [7.144, 6.079, 1.967], [7.739, 4.997, 4.225], [4.605, 7.311, 7.771], [3.275, 3.33, 7.194], [8.622, 9.819, 9.526], [0.373, 9.873, 7.678], [2.581, 0.799, 7.203], [0.908, 2.285, 3.825], [8.094, 5.706, 6.755], [7.741, 3.189, 6.059], [2.747, 0.591, 3.516], [0.272, 10.325, 2.731], [9.634, 2.858, 7.941], [6.796, 10.378, 5.587], [9.637, 7.473, 8.232], [7.056, 7.232, 8.645], [8.557, 9.025, 1.461], [5.9, 9.619, 7.981], [5.302, 8.141, 2.532], [2.436, 8.415, 6.816], [2.837, 5.687, 6.695], [0.619, 8.981, 0.126], [1.118, 4.996, 3.49], [8.774, 5.286, 9.289]], "Si": [[3.032, 7.074, 7.596], [6.3, 0.422, 7.058], [2.209, 9.534, 0.091], [8.422, 6.401, 8.215], [6.034, 8.012, 7.68], [7.536, 8.938, 5.348], [0.429, 5.755, 2.237], [7.959, 4.809, 2.636], [7.504, 2.618, 0.657], [3.737, 1.843, 7.692], [4.875, 9.13, 1.335], [10.117, 10.229, 6.171], [1.498, 3.725, 4.41], [2.074, 9.809, 7.559], [4.513, 3.19, 10.32], [7.273, 4.711, 5.754], [8.568, 2.191, 6.996], [7.729, 9.966, 0.34], [1.142, 0.659, 3.807]], "Ti": [[3.379, 1.223, 1.935], [7.076, 7.836, 2.247]]}}, "structure_relaxed_by_dft": {"cubic_cell_side_angstrom": 10.489, "positions_angstrom": {"Al": [[3.993, 4.451, 5.885], [1.692, 4.273, 7.304], [10.312, 8.908, 1.89], [9.738, 3.88, 9.323], [2.172, 5.326, 9.988], [10.008, 8.913, 9.072]], "O": [[0.83, 3.912, 5.891], [0.12, 7.325, 2.469], [6.135, 3.128, 10.312], [9.381, 1.176, 6.041], [6.599, 7.881, 6.15], [1.045, 4.327, 8.941], [3.976, 2.776, 1.331], [5.656, 4.833, 5.921], [7.625, 8.404, 3.836], [8.923, 2.931, 0.042], [9.515, 4.91, 2.197], [1.293, 5.514, 0.944], [7.474, 1.254, 7.763], [0.903, 10.353, 5.226], [5.048, 1.42, 6.853], [9.033, 9.068, 5.896], [6.351, 9.02, 0.478], [4.016, 1.967, 9.266], [7.38, 0.988, 0.807], [3.45, 8.624, 0.681], [3.127, 3.761, 4.558], [2.54, 9.64, 9.033], [7.362, 3.403, 2.102], [3.745, 4.536, 9.93], [4.846, 0.094, 1.799], [2.292, 6.788, 9.0], [2.266, 0.469, 0.8], [7.291, 6.119, 1.932], [7.714, 5.014, 4.223], [4.61, 7.309, 7.803], [3.272, 3.326, 7.184], [8.624, 9.835, 9.52], [0.354, 9.88, 7.647], [2.594, 0.796, 7.174], [0.886, 2.313, 3.825], [8.113, 5.71, 6.758], [7.703, 3.201, 6.06], [2.753, 0.634, 3.561], [0.295, 10.333, 2.742], [9.61, 2.88, 7.935], [6.772, 10.376, 5.571], [9.657, 7.475, 8.237], [7.082, 7.256, 8.637], [8.569, 9.061, 1.462], [5.895, 9.617, 7.956], [5.296, 7.998, 2.444], [2.455, 8.414, 6.827], [2.839, 5.686, 6.715], [0.626, 8.981, 0.147], [1.156, 5.04, 3.531], [8.776, 5.301, 9.297]], "Si": [[3.034, 7.066, 7.617], [6.3, 0.424, 7.042], [2.215, 9.518, 0.087], [8.434, 6.404, 8.214], [6.039, 8.005, 7.672], [7.5, 8.938, 5.337], [0.426, 5.739, 2.27], [7.986, 4.796, 2.648], [7.484, 2.643, 0.647], [3.74, 1.848, 7.68], [4.881, 9.059, 1.314], [10.08, 10.253, 6.147], [1.501, 3.742, 4.429], [2.056, 9.815, 7.525], [4.499, 3.178, 10.321], [7.268, 4.731, 5.762], [8.556, 2.212, 6.988], [7.74, 9.99, 0.344], [1.151, 0.698, 3.811]], "Ti": [[3.446, 1.185, 1.98], [7.108, 7.842, 2.218]]}}, "run_times": ["a learned potential's quench at 7 K/ps in LAMMPS, 4 melts to a run, 4 runs (401 atoms): 4,444 to 4,530 s each on 4 vCPUs (AMD EPYC).", "a learned potential's quench of 6 small cells in LAMMPS (78 atoms): 210 s on 4 vCPUs (AMD EPYC).", "r²SCAN relaxation, 6 runs (78 atoms): 27 to 64 s each on 16 vCPUs (AMD EPYC, Intel Xeon).", "r²SCAN single point, 6 runs (78 atoms): 9 to 15 s each on 16 vCPUs (Intel Xeon).", "HSE06 single point, 6 runs (78 atoms): 15 to 35 s each on 16 vCPUs (AMD EPYC, Intel Xeon)."]}